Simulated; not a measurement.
{"reaction": "NiCp2 + HBr → NiCpBr + CpH", "what": "Protolysis in the gas: the Br of HBr takes the place of Cp on Ni, and that leaves with its H.", "abbreviations": {"CpH": "cyclopentadiene, C5H6", "Cp": "cyclopentadienyl, C5H5"}, "about": "One reaction of two uncharged molecules in the gas. The first is a precursor for atomic layer or chemical vapour deposition, a fragment of one or the product of its earlier exchanges, and the other a co-reactant, etchant, by-product or radical that it may meet. Such reactions run where doses overlap, and are only analogues of those on a surface. The reaction was listed by rule, so the same pair may react faster in another way, and its molecules may never have been made. Each is taken as a monomer, though some, such as BH3 and many of Al's, dimerise. Formulas show which atoms are joined, and no multiple bonds.", "method": {"program": "PySCF 2.15.1, in Gaussian basis sets with density fitting. Elements beyond Kr have scalar-relativistic core potentials, and lighter ones no relativity.", "search": "The learned potential OrbMol-v2 searched each molecule's shapes, conformers and spins. It sought the path from random guesses with the bonds half made, and by drawing the free molecules together, and followed each saddle down on both sides. Isomers of one complex are taken to interconvert freely.", "structures": "The lowest few forms of each molecule and the lowest path's saddles were relaxed in ωB97X-D3(BJ), in def2-TZVP with def2-SVP on C and H. So were that path's intermediates, and the reactants' complex and the deepest one where the potential binds them by over 34 kJ/mol, in one whole spin. That functional also gave the harmonic vibrations (by finite differences), the dipoles, the Mayer bond orders and the Hirshfeld charges, whose free atoms are spherical, spin-restricted Hartree–Fock ones.", "energies": "Single points on those structures in def2-TZVPD, with no counterpoise correction. ωB97M-V is the main method, and each molecule has the spin that is lowest in it. Open shells are unrestricted, and so is a singlet saddle, pair's complex or molecule with a partly filled d shell, where ωB97X-D3(BJ) finds that lower. Those states were tested for stability only in that functional, from which the others start. The d⁰ molecules of Cr, Ru and Os were tested too, unless a doubt says otherwise, but are taken as open shells only where all four functionals prefer that by 8 kJ/mol or more, since exact exchange favours it. Other singlet molecules are restricted and untested. r²SCAN has no exact exchange, and usually puts barriers too low. Spin–orbit coupling is left out, but for the levels of free O, OH and halogen atoms, which are from separate first-order PBE0 runs in our DFT code.", "thermal_terms": "Ideal gases at 1 bar, of rigid rotors with unscaled harmonic vibrations, each in one conformer. The entropy of modes under about 100 cm⁻¹ is damped by Grimme's formula. All the methods share these terms.", "rates": "Transition-state theory from the free reactants over each saddle, with Eckart's tunnelling. That is in series with their meeting, as hard spheres 5 Å across, and with the products' parting, by detailed balance with such a meeting (or for a single product, with its falling apart at kT/h). They're forward rates, in the limit of high pressure, with any complex in a steady state. An error of 10 kJ/mol changes one eightfold at 300 °C. The shared entropies' error can be tenfold too, and isn't in the spread."}, "known_errors": ["Against measurements on small molecules, ωB97M-V missed three of our five marks. Its reaction enthalpies are off by 7 kJ/mol on average (8%) in 27 cases with no transition metal, which passed, and by 20 (24%) in 14 with one, which missed. Its 16 rates of abstraction are off threefold on average, which passed. Its 12 other rates are off twentyfold, and their changes between like cases by 106%, which missed. The worst are its only two of transition metals: Ti(NMe2)4 with NH3 is ten million times too slow, for no known reason, and Fe(CO)4 with H2, which changes spin, 20,000 times too fast. Its 20 activation energies are off by 7 kJ/mol (42%), which missed. In that order CCSD(T), which lacks that Ti case, is off by 6%, 16%, elevenfold, eightfold and 21%. Four more cases have no calculated rate. Nearly all the rates are of silanes and germanes, and none is of Mo, W, Ru, Rh or Ir, nor of an exchange between centres, a silylation, an addition to an oxo or a transfer of O.", "In 47 random cases with a rate, most of them small, a separate search from other random starts gave one over ten times higher in 1 (2%), by 300,000 times, and over ten times lower in 2.", "DFT refines only the potential's lowest saddle for a stage, unless that fails. "], "molecules": {"NiCp2": {"spin": "triplet", "other_spins_over_it_kJ_mol": {"singlet, as one determinant that mixes spins (⟨S²⟩ is 1.01 in ωB97M-V), so the pure spin's gap can be twice this": {"ωB97M-V": 43.0, "PW6B95-D3(BJ)": 38.5, "PBE0-D3(BJ)": 39.2, "r²SCAN-D4": 33.5}}, "reacting_bonds": ["Ni–C 2.19 Å, order 0.37; summed over that group's 5 donor atoms, 1.87"], "charges_e": ["Ni +0.23"], "dipole_D": 0.0, "symmetry_number": 10}, "HBr": {"spin": "singlet", "reacting_bonds": ["H–Br 1.42 Å, order 0.99"], "dipole_D": 0.95, "symmetry_number": 1}, "NiCpBr": {"spin": "triplet", "reacting_bonds": ["Ni–Br 2.23 Å, order 1.03"], "charges_e": ["Ni +0.23"], "dipole_D": 4.11, "symmetry_number": 5}, "CpH": {"spin": "singlet", "reacting_bonds": ["H–C 1.11 Å, order 0.92"], "dipole_D": 0.49, "symmetry_number": 2}}, "reaction_enthalpy_at_298_K_kJ_mol": {"ωB97M-V": -6.7, "PW6B95-D3(BJ)": -3.7, "PBE0-D3(BJ)": -10.2, "r²SCAN-D4": 0.4, "range": "10.6 kJ/mol, of values near zero", "signs": "too near zero to tell"}, "of_which_zero_point_kJ_mol": 11.0, "reaction_entropy_at_298_K_J_mol_K": 37.7, "ωB97M-V_reaction_free_energy_at_1_bar_kJ_mol": {"100 °C": -20.7, "200 °C": -24.0, "300 °C": -27.0, "400 °C": -29.8}, "paths": [{"whole_spin": "triplet", "tries": 184, "path": "The lowest found. A lower one may exist.", "stages": [{"saddle_between": "the reactants' complex and the products' complex, by descents in DFT", "imaginary_mode_cm-1": "79i", "enthalpy_over_the_free_reactants_at_298_K_kJ_mol": {"ωB97M-V": 63.2, "PW6B95-D3(BJ)": 59.8, "PBE0-D3(BJ)": 45.8, "r²SCAN-D4": 45.7, "range": "17.5 kJ/mol, 33% of their mean size", "signs": "agree"}, "of_which_zero_point_kJ_mol": 1.4, "entropy_at_298_K_J_mol_K": -131.4, "parting": ["Ni–C 2.13 Å, order 0.46; summed over that group's 5 donor atoms, 1.27", "H–Br 1.47 Å, order 0.83"], "forming": ["Ni–Br 3.02 Å, order 0.18", "H–C 1.87 Å, order 0.12"], "charge_on_the_first_reactants_atoms_e": 0.0, "spin_on_them": 1.97, "structure_Å": "Ni 0.00 0.00 0.00; C -1.28 -1.71 -0.42; H -1.39 -2.12 -1.42; C -0.30 -2.08 0.54; H 0.48 -2.84 0.40; C -0.49 -1.30 1.71; H 0.11 -1.33 2.61; C -1.60 -0.43 1.47; H -1.98 0.33 2.16; C -2.08 -0.68 0.15; H -2.91 -0.17 -0.33; C 2.04 2.00 -1.31; H 2.79 2.09 -2.09; C 0.66 2.30 -1.43; H 0.15 2.62 -2.35; C 0.04 2.12 -0.17; H -0.97 2.44 0.09; C 1.06 1.69 0.75; H 0.96 1.62 1.84; C 2.28 1.61 0.03; H 3.24 1.31 0.45; Br 1.62 -1.15 -2.28; H 1.89 0.25 -1.94"}], "lowest_complexes_found": [{"what": "the products' complex", "enthalpy_over_the_free_reactants_at_298_K_kJ_mol": {"ωB97M-V": -42.0, "PW6B95-D3(BJ)": -33.9, "PBE0-D3(BJ)": -43.4, "r²SCAN-D4": -35.9, "range": "9.5 kJ/mol, 24% of their mean size", "signs": "agree"}, "entropy_at_298_K_J_mol_K": -107.9, "parting": ["Ni–C 2.48 Å, order 0.22; summed over that group's 5 donor atoms, 0.42", "H–Br 5.10 Å, order 0.00"], "forming": ["Ni–Br 2.32 Å, order 0.88", "H–C 1.10 Å, order 0.91"], "charge_on_the_first_reactants_atoms_e": 0.29, "spin_on_them": 1.89}]}], "rates": {"°C": [100, 200, 300, 400], "log10_rate_constant_cm3_per_molecule_and_s": {"ωB97M-V": [-22.2, -20.2, -18.8, -17.9], "PW6B95-D3(BJ)": [-21.7, -19.8, -18.5, -17.6], "PBE0-D3(BJ)": [-19.7, -18.2, -17.2, -16.5], "r²SCAN-D4": [-19.7, -18.2, -17.2, -16.5], "range": [2.5, 2.0, 1.6, 1.4]}, "ωB97M-V_log10_chance_per_collision": [-12.6, -10.7, -9.4, -8.5], "ωB97M-V_limited_at_300_°C_by": "a saddle", "ωB97M-V_tunnelling_factor_at_the_highest_saddle": [1.0, 1.0, 1.0, 1.0]}, "doubts": ["Some of these results are doubtful; see the notes after them."], "notes_on_the_results": {"doubts": ["On the potential the triplet saddle's descent towards the reactants stops in a strained form, about 71 kJ/mol over them. The way between the two wasn't sought, so the barrier may be higher."]}, "run_times": ["search over shapes, conformers and spins, with the learned potential OrbMol-v2, 4 runs (2 to 21 atoms): 14 to 137 s each on 4 vCPUs (AMD EPYC, Intel Xeon).", "ωB97X-D3(BJ) relaxations and vibrations, and single points in four functionals, in PySCF, 2 runs (12 to 21 atoms): 1,203 to 5,911 s each on 8 vCPUs (Intel Xeon).", "ωB97X-D3(BJ) relaxations and vibrations, and single points in four functionals, in PySCF, 2 runs (2 to 11 atoms): 10 to 154 s each on 4 vCPUs (AMD EPYC).", "search for a reaction's path, with the learned potential OrbMol-v2, 2 runs (23 atoms): 1,262 to 1,351 s each on 16 vCPUs (AMD EPYC).", "ωB97X-D3(BJ) saddle search and vibrations, and single points in four functionals, in PySCF (23 atoms): 14,031 s on 8 vCPUs (AMD EPYC).", "ωB97X-D3(BJ) relaxation of a complex, its vibrations, and single points in four functionals, in PySCF (23 atoms): 7,265 s on 8 vCPUs (AMD EPYC)."]}